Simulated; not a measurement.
{"formula": "ScRh6SiAs3", "space_group": "P-6m2", "property": "orbital make-up of the electronic states", "method": {"name": "r²SCAN, with Löwdin's projections of the states", "program": "our DFT code", "known_error": "In our tests on 61 crystals, our DFT code and VASP agreed within 0.05 eV on a centre and 1 point on a share nine times in ten, but another choice of orbitals often changes a share by 10 to 60% of itself, and typically moves a centre by 0.1 eV, or by 0.3 for an early metal's d and 0.7 for a metal's p."}, "notes": ["Our DFT code projects the states on free atoms' orbitals, made orthogonal by Löwdin's method, and our own script averages over energy, so counts and shares are approximate.", "A shell's centre is the mean energy of the middle 80% of its filled states, over all its element's atoms, and its marks are the means around their 10% and 90% points. Its count includes its share of the bonds, so a formally empty shell has one too.", "Energies are from the Fermi level, and states are counted down to −12 eV, or −17 for Sc 3d, Si 3p, As 4s and As 4p. A shell may have gaps between its marks, so its centre is a mean and needn't be a level. Weight in a distant band can pull a mark far out, and the centre too.", "Densities of states are of both spins, and are converged to about 5%, except beside narrow peaks and in dips. Those at the Fermi level are averaged over about 0.1 eV, so beside a steep edge they take in its tail.", "The rest of the states lies in shells that aren't named, such as most elements' outer s, or in no orbital, as between the atoms. Most metals' empty p shells aren't projected on, so their neighbours' counts and shares take in part of that weight.", "The d shell of Sc is wide enough to take in part of the neighbours' states, so its weight in the filled states and at the Fermi level can be too high."], "values": {"filled_shells": {"Sc 3d": {"electrons_per_atom": 1.8, "centre_eV": -2.82, "lower_mark_eV": -7.3, "upper_mark_eV": -0.5}, "Rh 4d": {"electrons_per_atom": 8.3, "centre_eV": -3.07, "lower_mark_eV": -5.7, "upper_mark_eV": -1.1}, "Si 3p": {"electrons_per_atom": 2.7, "centre_eV": -4.82, "lower_mark_eV": -6.6, "upper_mark_eV": -2.0}, "As 4s": {"electrons_per_atom": 1.6, "centre_eV": -12.51, "lower_mark_eV": -13.6, "upper_mark_eV": -7.5}, "As 4p": {"electrons_per_atom": 3.4, "centre_eV": -5.03, "lower_mark_eV": -6.9, "upper_mark_eV": -1.8}}, "states_at_the_fermi_level_per_eV_per_atom": 0.5, "mean_states_per_eV_per_atom_in_ranges_from_the_fermi_level": {"−1.5 to 0 eV": 0.56, "−0.3 to 0 eV": 0.5, "0 to 0.3 eV": 0.48, "0 to 1.5 eV": 0.61}, "shares_at_the_fermi_level_percent": {"Rh 4d": 67, "As 4p": 14, "Sc 3d": 9, "Si 3p": 3, "As 4s": 2, "the rest": 4}, "states_at_the_fermi_level_per_eV_per_atom_of_its_element": {"Sc 3d": 0.49, "Rh 4d": 0.62, "Si 3p": 0.18, "As 4s": 0.036, "As 4p": 0.26}}, "structure": {"cell": {"a": 7.146, "c": 3.7}, "sites": [["Sc", "1a", 0, 0, 0], ["Rh", "3j", 0.5322, 0.4678, 0], ["Rh", "3k", 0.1988, 0.8012, 0.5], ["Si", "1c", "1/3", "2/3", 0], ["As", "3k", 0.8125, 0.1875, 0.5]], "relaxed_in": "r²SCAN", "starting_structure": "a guess, made by putting other elements into another crystal's structure, and relaxing or resizing it with learned potentials"}, "ground_state": {"method": "r²SCAN", "program": "our DFT code", "energy_above_hull_meV_per_atom": 0, "magnetic_order": "none"}, "notes_on_the_results": {"notes": ["Within 1.5 eV of the Fermi level the density of states, per eV and atom and averaged over about 0.1 eV, is highest (1.19) at the lower end of that range. Within 1.5 eV of the Fermi level it is lowest (0.28) at +0.75 eV."]}, "run_times": {"this_property": ["Our DFT code, r²SCAN single point with density of states (11 atoms, 360 k-points, 2,178-point k-mesh for the density of states): 28 s on 16 vCPUs (AMD EPYC)."]}}